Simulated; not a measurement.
{"material": "Immm Na₂PtO₂(001) on Fm-3m CaO(100)", "family": "junctions of semiconductors and insulators", "design": {"substrate": "CaO", "film": "Na2PtO2", "fit": 1}, "method": "One abrupt interface between two stoichiometric slabs in vacuum, at 0 K, with the film strained to the substrate. Indices are on the axes of each space group's standard setting. Each crystal was relaxed beforehand in r²SCAN+rVV10 in VASP. The learned potential PET-MAD ranked its faces and endings, and with D3 chose the arrangement, and but for magnetic metals and some other magnets set the film's thinning and inner displacements and each slab's far face, which DFT holds as they are. r²SCAN+rVV10 in our DFT code (PAW, 480 eV, dipole correction) relaxed up to 6 Å on each side of the interface, and the same atoms of each slab alone, for up to three pairs of endings. The values are those of the pair with the highest work of separation less the cost of its two cuts, which is the potential's less what the bare slabs gain in DFT. Band edges are those of the unstrained bulk crystals in HSE06, plus any spin–orbit shift from r²SCAN in VASP, lined up by the atoms' potentials in each slab's middle, and followed to the interface along any field there.", "check_against_measurements": {"summary": "The valence offsets were compared with published measurements on 103 pairs, whatever face was measured, and the conduction offsets on 40, many of them derived from measured gaps. They were 0.91 and 0.93 eV off (root mean square). Half of the valence offsets were within 0.38 eV, but 19 missed by over 1 eV, and the worst by 3.9 eV. Sorted afterwards, those with a face that is said to be made neutral by a partly filled plane, or with a warning of a field, did no better than predicting no change, and those with a gap of over 6 eV were about 1.2 eV off. The work and the dipole are unchecked. About a fifth of the library was added after this comparison: most of its magnets, ordered alloys and semimetals, every crystal of over 24 atoms, and those with Pr, Nd or a noble gas.", "properties": {"valence offset": {"bar": "missed, with a mean error in a change of 0.92 eV, against a bar of 0.35 and 1.76 for predicting no change", "least_change_taken_as_resolved": "0.95 eV"}, "conduction offset": {"bar": "missed, with a mean error in a change of 0.70 eV, against a bar of 0.35 and 1.42 for predicting no change", "least_change_taken_as_resolved": "0.95 eV"}}}, "known_limit": "Our DFT code often warns that a k-mesh, which is shifted off Γ, lacks the crystal's symmetry. For 107 bulk crystals with that warning, the HSE06 gaps were within 0.1 eV of VASP's. Its effect on the slabs is untested.", "warnings": ["Nothing tests how far the two crystals would react in time, or whether this interface could be grown. Other faces, endings or oxygen contents can give very different values."], "substrate": {"formula": "CaO", "space_group": "Fm-3m", "lattice_lengths_A": [4.793, 4.793, 4.793], "face": "(100)", "cells_in_the_ending": 1, "outer_planes_before_relaxing": "CaO, CaO at 2.4 Å", "on_the_relaxed_bare_face": "each element's outermost atom lies at a depth of 0.0 Å for Ca and 0.0 Å for O", "hse06_gap_eV": 5.31, "r2scan_rvv10_gap_without_spin_orbit_coupling_eV": 4.16, "spin_orbit_coupling_included": false, "bare_ionisation_energy_eV": 5.2, "bare_electron_affinity_eV": -0.12}, "film": {"formula": "Na2PtO2", "space_group": "Immm", "lattice_lengths_A": [3.136, 4.539, 9.351], "face": "(001)", "cells_in_the_ending": 1, "outer_planes_before_relaxing": "Na, O at 0.3 Å, Pt at 1.6 Å, O at 3.0 Å", "on_the_relaxed_bare_face": "each element's outermost atom lies at a depth of 0.0 Å for Na, 0.1 Å for O and 1.5 Å for Pt", "note": "The lattice lengths are the unstrained crystal's, and the bare levels the strained film's.", "hse06_gap_eV": 3.19, "r2scan_rvv10_gap_without_spin_orbit_coupling_eV": 1.97, "spin_orbit_coupling_included": true, "bare_ionisation_energy_eV": 3.65, "bare_electron_affinity_eV": 0.46}, "fit": "5 cells of Na₂PtO₂(001) on 6 of CaO(100), with [2-10] along [01-3], in 68.9 Å² and 196 atoms; the film is strained by +0.2% and −3.3% in the plane and +1.9% along its normal", "values": {"valence_offset_eV": 0.97, "conduction_offset_eV": -1.15, "work_of_separation_J_per_m2": 0.61, "shortest_distance_across_A": 2.38, "interface_dipole_eV": -0.57, "alignment": "straddling (type I), with the lower conduction edge in Na₂PtO₂ and the higher valence edge in Na₂PtO₂"}, "standard_errors": {}, "definitions": {"valence_offset_eV": "The film's valence edge less the substrate's.", "conduction_offset_eV": "The film's conduction edge less the substrate's.", "work_of_separation_J_per_m2": "The energy to part the interface into two relaxed slabs, with the film still strained.", "shortest_distance_across_A": "The shortest distance between an atom of the substrate and one of the film.", "interface_dipole_eV": "How far joining raises the film's levels against the substrate's, from where a common vacuum level puts them."}, "search": ["the learned potential PET-MAD, with D3's dispersion, relaxed 32 placings, and has a work of separation of 0.74 J/m² for this one", "CaO ends, before relaxing and in one cell of its face, in CaO, CaO at 2.4 Å", "Na₂PtO₂ ends, before relaxing and in one cell of its face, in Na, O at 0.3 Å, Pt at 1.6 Å, O at 3.0 Å"], "other_endings": [], "bonding": "shortest distance across 2.38 Å (Na–O, the film's atom first); contacts within 1.17 times their covalent radii and 0.7 Å of both atoms' shortest: Na–O 5.8 per nm² at 2.38–2.43 Å, O–Ca 4.4 per nm² at 2.47–2.70 Å, Na–Ca 5.8 per nm² at 2.87–3.04 Å", "structure": {"cell_A": [[3.389, 6.778, 0.0], [-6.778, 6.778, 0.0], [0.0, 0.0, 50.4]], "symbols": "Ca O Ca O Ca O Ca O Ca O Ca O Ca O Ca O Ca O Ca O Ca O Ca O Ca O Ca O Ca O Ca O Ca O Ca O Ca O Ca O Ca O Ca O Ca O Ca O Ca O Ca O Ca O Ca O Ca O Ca O Ca O Ca O Ca O Ca O Ca O Ca O Ca O Ca O Ca O Ca O Ca O Ca O Ca O Ca O Ca O Ca O Ca O Ca O Na O Pt O Na Na O Pt O Na Na O Pt O Na Na O Pt O Na Na O Pt O Na Na O Pt O Na Na O Pt O Na Na O Pt O Na Na O Pt O Na Na O Pt O Na Na O Pt O Na Na O Pt O Na Na O Pt O Na Na O Pt O Na Na O Pt O Na Na O Pt O Na Na O Pt O Na Na O Pt O Na Na O Pt O Na Na O Pt O Na", "substrate_atoms": 96, "positions_from_the_learned_potential_A": [[-1.69, 5.08, 6.91], [-0.0, 10.16, 6.94], [0.0, 10.17, 9.28], [-1.7, 5.08, 9.29], [-1.69, 5.08, 11.67], [-3.39, 3.39, 11.67], [-3.39, 3.39, 14.07], [-1.69, 5.08, 14.07], [-1.69, 5.08, 16.46], [-3.39, 3.39, 16.46], [-3.39, 3.39, 18.86], [-1.69, 5.08, 18.86], [-1.74, 5.08, 21.29], [-3.36, 3.38, 21.28], [-0.01, 10.02, 23.77], [-1.71, 5.19, 23.69], [-1.69, 8.47, 6.91], [-3.39, 6.78, 6.94], [-3.39, 6.78, 9.28], [-1.7, 8.47, 9.29], [-1.69, 8.47, 11.67], [-3.39, 6.78, 11.67], [-3.39, 6.78, 14.07], [-1.69, 8.47, 14.07], [-1.69, 8.47, 16.46], [-3.39, 6.78, 16.46], [-3.39, 6.78, 18.86], [-1.69, 8.47, 18.86], [-1.69, 8.47, 21.2], [-3.42, 6.79, 21.26], [-3.4, 6.9, 23.73], [-1.71, 8.47, 23.43], [-1.69, 11.86, 6.91], [-3.39, 10.16, 6.94], [-3.39, 10.17, 9.28], [-1.7, 11.86, 9.29], [-1.69, 11.86, 11.67], [-3.39, 10.17, 11.67], [-3.39, 10.17, 14.07], [-1.69, 11.86, 14.07], [-5.08, 5.08, 16.46], [-3.39, 10.17, 16.46], [-3.39, 10.17, 18.86], [-1.69, 11.86, 18.86], [-5.04, 5.08, 21.28], [-3.39, 10.17, 21.19], [-3.39, 10.17, 23.43], [-1.65, 11.75, 23.68], [-5.08, 8.47, 6.91], [-3.39, 13.55, 6.94], [-3.39, 13.56, 9.28], [-5.08, 8.47, 9.29], [-5.08, 8.47, 11.67], [-6.78, 6.78, 11.67], [-6.78, 6.78, 14.07], [-5.08, 8.47, 14.07], [-5.08, 8.47, 16.46], [-6.78, 6.78, 16.46], [3.39, 6.78, 18.86], [-5.08, 8.47, 18.86], [-5.12, 8.47, 21.28], [-6.74, 6.78, 21.27], [-3.35, 13.44, 23.71], [-5.13, 8.6, 23.69], [1.7, 5.08, 6.91], [-0.0, 3.39, 6.94], [0.0, 3.39, 9.28], [1.69, 5.08, 9.29], [1.69, 5.08, 11.67], [0.0, 3.39, 11.67], [0.0, 3.39, 14.07], [1.69, 5.08, 14.07], [1.69, 5.08, 16.46], [0.0, 3.39, 16.46], [0.0, 3.39, 18.86], [1.69, 5.08, 18.86], [1.7, 5.09, 21.19], [-0.03, 3.4, 21.28], [-0.01, 3.52, 23.73], [1.72, 5.09, 23.43], [1.7, 8.47, 6.91], [-0.0, 6.78, 6.94], [0.0, 6.78, 9.28], [1.69, 8.47, 9.29], [1.69, 8.47, 11.67], [0.0, 6.78, 11.67], [0.0, 6.78, 14.07], [1.69, 8.47, 14.07], [-1.69, 1.69, 16.46], [0.0, 6.78, 16.46], [0.0, 6.78, 18.86], [1.69, 8.47, 18.86], [-1.66, 1.7, 21.29], [0.0, 6.78, 21.2], [0.01, 6.78, 23.46], [1.73, 8.37, 23.71], [2.61, 5.53, 43.49], [-3.82, 4.86, 43.33], [-1.78, 10.96, 41.98], [-3.82, 4.86, 40.61], [-2.81, 2.82, 40.25], [-1.78, 10.96, 38.86], [-6.19, 6.21, 38.52], [-4.84, 6.89, 37.15], [-6.19, 6.21, 35.79], [-1.79, 10.96, 35.48], [2.62, 5.53, 34.06], [-3.82, 4.86, 33.76], [-1.79, 10.96, 32.39], [-3.14, 10.28, 31.02], [0.54, 9.6, 30.72], [-1.8, 11.0, 29.28], [-6.21, 6.28, 28.91], [-2.82, 2.85, 27.62], [-0.74, 9.04, 26.2], [-1.86, 11.15, 26.01], [-2.81, 2.82, 43.49], [0.93, 2.15, 43.33], [-0.43, 1.47, 41.98], [0.93, 2.15, 40.61], [-4.84, 6.89, 40.25], [-0.43, 1.47, 38.86], [-1.45, 3.5, 38.52], [-0.09, 4.18, 37.15], [-1.45, 3.5, 35.79], [-0.43, 1.47, 35.48], [-2.8, 2.82, 34.06], [0.92, 2.14, 33.76], [-0.43, 1.47, 32.39], [1.6, 7.58, 31.04], [-4.83, 6.89, 30.66], [-0.44, 1.49, 29.31], [-1.47, 3.48, 29.04], [-4.85, 6.87, 27.51], [-6.33, 6.36, 26.2], [-0.82, 1.44, 25.98], [-4.85, 6.89, 43.49], [-1.11, 6.22, 43.33], [-2.46, 5.53, 41.98], [-1.11, 6.22, 40.61], [-0.1, 4.18, 40.25], [-2.46, 5.54, 38.86], [-3.48, 7.57, 38.52], [-2.12, 8.24, 37.15], [-3.48, 7.57, 35.79], [-2.46, 5.53, 35.48], [-4.84, 6.89, 34.06], [-1.11, 6.21, 33.76], [-2.46, 5.53, 32.39], [-3.83, 4.87, 31.03], [-0.09, 4.17, 30.74], [-2.45, 5.51, 29.3], [-3.45, 7.5, 28.86], [-0.09, 4.15, 27.68], [-1.4, 3.49, 26.31], [-2.29, 5.45, 26.0], [-0.1, 4.18, 43.49], [-3.14, 10.28, 43.33], [-4.49, 9.6, 41.98], [-3.14, 10.28, 40.61], [-2.13, 8.25, 40.25], [-4.49, 9.6, 38.86], [1.26, 4.86, 38.52], [2.62, 5.53, 37.15], [1.26, 4.86, 35.79], [-4.5, 9.6, 35.48], [-0.09, 4.18, 34.06], [-3.14, 10.28, 33.76], [-4.5, 9.6, 32.39], [0.93, 2.13, 31.03], [-2.15, 8.24, 30.67], [-4.48, 9.58, 29.28], [1.3, 4.84, 29.01], [-2.12, 8.25, 27.5], [-3.43, 7.43, 26.15], [-4.76, 9.32, 26.01], [-2.14, 8.24, 43.49], [1.6, 7.57, 43.33], [0.25, 6.89, 41.98], [1.61, 7.57, 40.61], [2.62, 5.53, 40.25], [0.25, 6.89, 38.86], [-0.77, 8.92, 38.52], [-2.8, 2.82, 37.15], [-0.77, 8.92, 35.79], [0.25, 6.89, 35.48], [-2.13, 8.25, 34.06], [1.6, 7.57, 33.76], [0.25, 6.89, 32.39], [-1.12, 6.22, 31.03], [2.64, 5.55, 30.71], [0.25, 6.9, 29.37], [-0.84, 8.95, 28.93], [2.58, 5.57, 27.59], [1.21, 4.79, 26.3], [0.2, 6.88, 26.42]], "relaxed_positions_A": [[-1.69, 5.08, 6.91], [-0.0, 10.16, 6.94], [0.0, 10.17, 9.28], [-1.7, 5.08, 9.29], [-1.69, 5.08, 11.67], [-3.39, 3.39, 11.67], [-3.39, 3.39, 14.07], [-1.69, 5.08, 14.07], [-1.69, 5.08, 16.46], [-3.39, 3.39, 16.46], [-3.39, 3.39, 18.86], [-1.69, 5.08, 18.86], [-1.74, 5.08, 21.29], [-3.36, 3.37, 21.28], [-0.02, 10.01, 23.78], [-1.71, 5.18, 23.69], [-1.69, 8.47, 6.91], [-3.39, 6.78, 6.94], [-3.39, 6.78, 9.28], [-1.7, 8.47, 9.29], [-1.69, 8.47, 11.67], [-3.39, 6.78, 11.67], [-3.39, 6.78, 14.07], [-1.69, 8.47, 14.07], [-1.69, 8.47, 16.46], [-3.39, 6.78, 16.46], [-3.39, 6.78, 18.86], [-1.69, 8.47, 18.86], [-1.69, 8.47, 21.2], [-3.42, 6.78, 21.27], [-3.4, 6.9, 23.73], [-1.72, 8.46, 23.44], [-1.69, 11.86, 6.91], [-3.39, 10.16, 6.94], [-3.39, 10.17, 9.28], [-1.7, 11.86, 9.29], [-1.69, 11.86, 11.67], [-3.39, 10.17, 11.67], [-3.39, 10.17, 14.07], [-1.69, 11.86, 14.07], [-5.08, 5.08, 16.46], [-3.39, 10.17, 16.46], [-3.39, 10.17, 18.86], [-1.69, 11.86, 18.86], [-5.04, 5.08, 21.28], [-3.39, 10.17, 21.2], [-3.39, 10.17, 23.44], [-1.65, 11.75, 23.69], [-5.08, 8.47, 6.91], [-3.39, 13.55, 6.94], [-3.39, 13.56, 9.28], [-5.08, 8.47, 9.29], [-5.08, 8.47, 11.67], [-6.78, 6.78, 11.67], [-6.78, 6.78, 14.07], [-5.08, 8.47, 14.07], [-5.08, 8.47, 16.46], [-6.78, 6.78, 16.46], [3.39, 6.78, 18.86], [-5.08, 8.47, 18.86], [-5.12, 8.47, 21.27], [-6.74, 6.77, 21.27], [-3.35, 13.44, 23.72], [-5.13, 8.59, 23.7], [1.7, 5.08, 6.91], [-0.0, 3.39, 6.94], [0.0, 3.39, 9.28], [1.69, 5.08, 9.29], [1.69, 5.08, 11.67], [0.0, 3.39, 11.67], [0.0, 3.39, 14.07], [1.69, 5.08, 14.07], [1.69, 5.08, 16.46], [0.0, 3.39, 16.46], [0.0, 3.39, 18.86], [1.69, 5.08, 18.86], [1.7, 5.09, 21.2], [-0.03, 3.4, 21.29], [-0.01, 3.52, 23.73], [1.72, 5.09, 23.44], [1.7, 8.47, 6.91], [-0.0, 6.78, 6.94], [0.0, 6.78, 9.28], [1.69, 8.47, 9.29], [1.69, 8.47, 11.67], [0.0, 6.78, 11.67], [0.0, 6.78, 14.07], [1.69, 8.47, 14.07], [-1.69, 1.69, 16.46], [0.0, 6.78, 16.46], [0.0, 6.78, 18.86], [1.69, 8.47, 18.86], [-1.66, 1.7, 21.28], [0.0, 6.78, 21.21], [0.0, 6.77, 23.46], [1.72, 8.37, 23.71], [2.6, 5.54, 43.48], [-3.82, 4.87, 43.33], [-1.79, 10.97, 41.98], [-3.82, 4.87, 40.6], [-2.81, 2.83, 40.24], [-1.79, 10.97, 38.85], [-6.2, 6.22, 38.52], [-4.84, 6.9, 37.15], [-6.2, 6.22, 35.78], [-1.79, 10.97, 35.48], [2.61, 5.55, 34.06], [-3.83, 4.87, 33.75], [-1.79, 10.97, 32.38], [-3.14, 10.28, 31.02], [0.54, 9.61, 30.73], [-1.81, 11.01, 29.28], [-6.21, 6.3, 28.92], [-2.81, 2.86, 27.63], [-0.74, 9.06, 26.2], [-1.85, 11.18, 26.01], [-2.82, 2.83, 43.48], [0.92, 2.16, 43.33], [-0.43, 1.48, 41.98], [0.92, 2.16, 40.6], [-4.85, 6.9, 40.24], [-0.43, 1.48, 38.85], [-1.45, 3.51, 38.52], [-0.1, 4.19, 37.15], [-1.45, 3.51, 35.78], [-0.44, 1.48, 35.48], [-2.81, 2.83, 34.06], [0.92, 2.16, 33.75], [-0.44, 1.48, 32.38], [1.6, 7.58, 31.03], [-4.83, 6.91, 30.67], [-0.45, 1.5, 29.3], [-1.47, 3.48, 29.05], [-4.85, 6.88, 27.52], [-6.34, 6.39, 26.2], [-0.83, 1.44, 25.96], [-4.85, 6.9, 43.48], [-1.11, 6.23, 43.33], [-2.47, 5.55, 41.98], [-1.11, 6.23, 40.6], [-0.1, 4.19, 40.24], [-2.47, 5.55, 38.85], [-3.49, 7.58, 38.52], [-2.13, 8.26, 37.15], [-3.49, 7.58, 35.78], [-2.47, 5.55, 35.48], [-4.84, 6.9, 34.06], [-1.11, 6.22, 33.75], [-2.47, 5.55, 32.38], [-3.83, 4.88, 31.02], [-0.09, 4.18, 30.74], [-2.45, 5.51, 29.29], [-3.44, 7.5, 28.86], [-0.08, 4.16, 27.7], [-1.38, 3.48, 26.33], [-2.27, 5.43, 25.99], [-0.11, 4.19, 43.48], [-3.15, 10.29, 43.33], [-4.5, 9.61, 41.98], [-3.14, 10.29, 40.6], [-2.13, 8.26, 40.24], [-4.5, 9.61, 38.85], [1.26, 4.87, 38.52], [2.62, 5.55, 37.15], [1.26, 4.87, 35.78], [-4.5, 9.61, 35.48], [-0.1, 4.19, 34.06], [-3.15, 10.29, 33.75], [-4.5, 9.61, 32.38], [0.93, 2.14, 31.02], [-2.15, 8.25, 30.68], [-4.48, 9.58, 29.27], [1.31, 4.86, 29.02], [-2.12, 8.25, 27.49], [-3.42, 7.41, 26.15], [-4.77, 9.29, 26.0], [-2.14, 8.26, 43.48], [1.6, 7.58, 43.33], [0.25, 6.9, 41.98], [1.6, 7.58, 40.6], [2.61, 5.55, 40.24], [0.25, 6.9, 38.85], [-0.78, 8.94, 38.52], [-2.81, 2.83, 37.15], [-0.78, 8.93, 35.78], [0.24, 6.9, 35.48], [-2.13, 8.26, 34.06], [1.6, 7.58, 33.75], [0.24, 6.9, 32.38], [-1.12, 6.23, 31.03], [2.64, 5.56, 30.72], [0.24, 6.91, 29.36], [-0.85, 8.97, 28.92], [2.58, 5.58, 27.6], [1.22, 4.78, 26.31], [0.2, 6.89, 26.44]], "largest_force_eV_per_A": 0.068}, "run_times": ["structure search with the learned potential PET-MAD and D3 (196 atoms): 255 s on 16 vCPUs (AMD EPYC).", "r²SCAN+rVV10 potentials and edges of a bulk crystal in our DFT code, 2 runs (2 to 5 atoms): 4 to 5 s each on 16 vCPUs (AMD EPYC).", "HSE06 band edges of a bulk crystal in our DFT code, 2 runs (2 to 5 atoms): 7 to 9 s each on 16 vCPUs (AMD EPYC).", "r²SCAN+rVV10 relaxation of a slab in our DFT code, 3 runs (96 to 196 atoms): 35 to 831 s each on 16 vCPUs (AMD EPYC, Intel Xeon).", "r²SCAN+rVV10 single point of a slab in our DFT code, 3 runs (96 to 196 atoms): 43 to 600 s each on 16 vCPUs (AMD EPYC, Intel Xeon)."]}